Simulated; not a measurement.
{"property": "local vibrational modes of a defect", "host": "monoclinic ZrO₂", "formula": "ZrO2", "defect": "Cl on a site of O paired with Sr on a site of Zr", "symbol": "Cl_O–Sr_Zr", "charge": "+3", "space_group_of_the_host": "P2_1/c", "series": ["Local modes of Cl on a site of O paired with another defect, in monoclinic ZrO₂", "Local modes of Cl_O–Sr_Zr in monoclinic ZrO₂, by charge", "Local modes of Cl_O–Sr_Zr(+3) across hosts"], "method": "Every value is calculated by DFT, and not measured, in the plane-wave PAW program VASP 6.6.1, and is in the meta-GGA r²SCAN unless it's under another method's name. The cell has 144 sites, on the lattice of r²SCAN in our DFT code, with one mean-value k-point, a cutoff of 500 eV and the PAW files Cl_GW, O_GW_new, Sr_sv_GW and Zr_sv_GW. Its charge has a uniform background, and its forces no correction for that. Each run began with a rough one in PBEsol, from neutral atoms, whose mismatch in charge can set off a BRMIX warning there. The form and spin that it starts from were the lowest at this charge in HSE06, in a search of many sites, shapes and spins in our DFT code, on an earlier build, in which this charge is stable for some Fermi levels. That leaves out states whose carrier spreads into the host's bands. Such a search misses a lower form in about 4% of cases. r²SCAN relaxed that start, and moved the light atom (Cl#1) by ±0.02 Å along three axes. The other force constants began as the perfect supercell's in r²SCAN, with guessed springs for new bonds. Those that a local mode needs were then calculated, by further moves along it, until at least 95% of it lay along calculated moves. That analysis is by our own code. To compare methods, r²SCAN, the screened hybrid HSE06 and the GGAs PBEsol and RPBE were each set to relax the defect in a cell of 72 sites with one k-point, and to move one light atom there along its stiffest axis. All keep that one lattice. Each method's own would change its values. There is no dispersion term, spin–orbit coupling, temperature or zero-point expansion of the lattice.", "lab_check": "For modes of heavier atoms, r²SCAN passed a check against 45 measured lines in semiconductors, with none in an oxide. It found no mode for one. Its harmonic values of the rest were 2.0% off on average and 9% at worst, and its changes between defects in one host were 8% off, with the right sign in 269 of the 270 that were over 3%. HSE06 was about 2% off, and PBEsol and RPBE 3 to 4% too low. Over both H and heavier atoms, 45 isotope shifts were 4.6% off. Most of the measured lines were read in abstracts, reviews and tables, and no mode in a gap of the host's bands was among them.", "known_error": "Most defects' modes in such crystals differ by under 3% between this cell and a smaller one. But among those for which the smaller was given up, as here, they differed by up to 15%, and no cell larger than this one was tried. Harder PAW files at 950 eV changed 115 defects' modes by 0.5% on average and 7% at most. Moving every atom changed three defects' by at most 0.2%. A mode near a band's edge can count as local in one cell and not in another, and one can be missed if it's weakly localised, above all in a gap, or if it lies mostly on a displaced neighbour. Under 1,000 cm⁻¹ HSE06's values, which come from its forces, are now and then rough. ", "definitions": "A local mode here lies outside the perfect crystal's phonon bands (over 1% above their top, or in a gap and 2.5% clear of them), and has at least 30% of its kinetic energy on the light atoms and their neighbours. The defect's other atoms may have modes of their own, which are given apart, and only where they were calculated and lie over 2% above the bands. The point group is that of the atoms within about 3 Å of the defect, to 0.05 Å. Modes that it makes degenerate are given as one, at their mean, since the cell's shape and its k-points can split them, and can lower the point group too. Wavenumbers are harmonic unless they're called anharmonic, and are for each element's commonest isotope. Whether a mode shows in infrared absorption or Raman scattering isn't calculated. A light atom's force constants and own wavenumbers are with every other atom held, along its three principal axes, and aren't lines of a spectrum. Its quartiles are those of the wavenumbers among which its kinetic energy along that axis is shared once all atoms move. Inside the host's bands these are rough, since they rest mostly on the perfect crystal's force constants, and are no sharp lines. A small v is a vacancy.", "notes": ["In the search this charge was not stable in r²SCAN, so it may not occur in equilibrium.", "A smaller cell, of 72 sites, was tried first and given up. A light atom's bond came out 0.9% off the search's."], "structure_in_r²SCAN": {"shape": "One Cl lies between the sites, with 4 O at 1.70 to 2.12 Å, 3 Zr at 2.55 to 3.12 Å and 1 Sr at 3.08 Å. One Sr lies 0.49 Å from a 7-fold site of Zr, with 7 O at 2.23 to 2.85 Å and 1 Cl at 3.08 Å. A 3-fold site of O is empty, 3.46 Å from the Cl and 1.70 Å from the Sr. Those two atoms are 3.08 Å apart.", "point_group": "C1", "atoms_Å": {"Cl#1": "0.000 0.000 0.000", "O#2": "-0.086 0.627 1.580", "O#3": "0.270 1.461 -0.839", "O#4": "-0.484 -1.885 0.781", "O#5": "0.027 -1.032 -1.848", "Zr#6": "-1.981 -0.434 1.551", "Zr#7": "1.948 0.023 -1.714", "Sr#8": "1.030 2.666 1.155", "Zr#9": "-1.251 -2.609 -1.172"}, "largest_force_left_eV/Å": 0.007}, "electrons_in_r²SCAN": {"net_spin_μB": 0, "least_gap_within_one_spin_at_the_k_point_eV": 3.5, "energies_of_other_net_spins_above_it_unrelaxed_with_72_sites_and_one_k_point_eV": {"2 μB": 3.71}}, "top_of_the_host's_phonon_bands_in_r²SCAN": "806 cm⁻¹, from the force constants of a perfect cell of 144 sites. Those lack the long-range field of the longest longitudinal optical waves, which may lie higher, or in a gap. Without that field a gap among the optical bands can also close, and a mode in it then isn't listed.", "local_modes": "In r²SCAN none was found about Cl#1, whose motion is shared among the host's own modes, or only weakly localised.", "light_atoms_in_r²SCAN": [{"atom": "Cl#1", "neighbours_Å": {"O#2": 1.702, "O#3": 1.706, "O#4": 2.097, "O#5": 2.117, "Zr#6": 2.553, "Zr#7": 2.595, "Sr#8": 3.083, "Zr#9": 3.122}, "principal_axes": [{"axis": "-0.82 0.13 0.56", "force_constant_eV/Å²": 27.7, "own_wavenumber_cm⁻¹": 464, "quartiles_cm⁻¹": [360, 490, 520]}, {"axis": "0.01 -0.97 0.24", "force_constant_eV/Å²": 19.4, "own_wavenumber_cm⁻¹": 388, "quartiles_cm⁻¹": [150, 360, 480]}, {"axis": "0.58 0.20 0.79", "force_constant_eV/Å²": 16.4, "own_wavenumber_cm⁻¹": 357, "quartiles_cm⁻¹": [190, 280, 400]}]}], "own_wavenumber_of_Cl#1_along_its_stiffest_axis": {"by_method_with_72_sites_and_one_k_point_cm⁻¹": {"r²SCAN": 477, "HSE06": 494, "PBEsol": 464, "RPBE": 459}, "methods'_range_as_%_of_their_mean": 7.5}, "bonds_by_method_with_72_sites_and_one_k_point_Å": {"mean from Cl#1 to O#2 and O#3": {"r²SCAN": 1.681, "HSE06": 1.621, "PBEsol": 1.731, "RPBE": 1.728}}, "host_crystal": {"primitive_cell_Å": ["5.1534 0.0000 -0.0098", "0.0000 5.2249 0.0000", "-0.8617 0.0000 5.2606"], "supercell_matrices": {"144 sites": [[-1, -2, -1], [1, -2, 1], [-2, 1, 1]], "72 sites": [[-1, 1, 1], [-1, -1, 1], [1, 0, 2]]}}, "run_times": ["r²SCAN relaxation, force constants and local modes, in VASP, in the small cell (72 atoms): 2,035 s on 16 vCPUs (AMD EPYC).", "r²SCAN relaxation, force constants and local modes, in VASP, in the main cell (144 atoms): 6,588 s on 16 vCPUs (AMD EPYC).", "r²SCAN relaxation and displacements, in VASP, in the small cell (72 atoms): 1,277 s on 16 vCPUs (AMD EPYC).", "HSE06 relaxation and displacements, in VASP, in the small cell (72 atoms): 3,013 s on 32 vCPUs (AMD EPYC).", "PBEsol relaxation and displacements, in VASP, in the small cell (72 atoms): 996 s on 16 vCPUs (AMD EPYC).", "RPBE relaxation and displacements, in VASP, in the small cell (72 atoms): 753 s on 16 vCPUs (AMD EPYC).", "r²SCAN single point at another spin, in VASP, in the small cell (72 atoms): 188 s on 16 vCPUs (AMD EPYC)."]}